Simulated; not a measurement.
{"title": "Diffusion of Cu through CoSi₂, as an interstitial", "series": ["Cu in silicides, between the sites", "Guests in CoSi₂, between the sites"], "method": "Plane-wave PAW DFT in our DFT code, in a neutral periodic cell of the ideal crystal, of fixed size, at 0 K, with no zero-point energy or spin–orbit coupling. The learned potential PET-OMat-S 1.0 proposed starting structures, and gives none of the values. r²SCAN relaxed them with quicker settings: a 2×2×2 k-mesh, a smearing of 0.2 eV, coarser grids, larger cores for a host's late metals, and plane waves that fade out around 390 eV. r²SCAN's energies are single points at those structures, on a 5×5×5 mesh (interpolated from a coarser one) with that cutoff at 510 eV and a search for lower electronic and magnetic states, and are extrapolated from a smearing of 0.1 eV to none. PBEsol, RPBE and optB86b-vdW gave single points on the coarse mesh, with spin only where r²SCAN has moments and with those structures stretched to each one's own lattice, and take r²SCAN's correction for the mesh.", "search": "The potential found 30 forms and tried 140 paths between them. r²SCAN then made 24 relaxations, screened the saddles that could matter by single points, and made 10 climbing-image elastic bands, from bent starts. No saddle's vibrations were calculated. The search lets the guest push out a host atom that stays near, but adds no other defect to the ideal crystal. This is diffusion through the perfect lattice, while in a real film grain boundaries are often much faster.", "definitions": "The migration barrier is the highest saddle of the lowest path found on which the guest can travel without end, over the defect's lowest form. The highest saddle over the guest's own element is the solution energy plus the barrier. The guest comes from face-centred cubic Cu. A relaxation volume is by how much the defect would swell a free crystal, and directions are on the conventional cell's three axes.", "known_errors": "Interstitials' barriers in compounds haven't been checked against measurements. In tests, a final mesh 1.6 times as dense moved 9 barriers by 0.01 eV on average (0.4% of their size, and 0.03 eV at most), and 21 vacancies' formation energies by 0.03 eV on average (1.4% of their size, and 0.13 eV at most). Cells of twice the size moved 14 barriers by 0.09 eV on average (3.0% of their size, and 0.39 eV at most), and 12 vacancies' formation energies by 0.07 eV on average (2.3% of their size, and 0.29 eV at most). VASP in our DFT code's place moved 7 barriers by 0.01 eV on average (0.3% of their size, and 0.02 eV at most), and 4 vacancies' formation energies by 0.01 eV on average (0.3% of their size, and 0.02 eV at most). The search can miss a lower path or form. Of 53 routes that a test searched again, twice as hard and with other potentials, 4 ended with a saddle or a resting form over 0.1 eV lower, and 2 with one that much higher, by up to 23% of the barrier. ", "host": {"name": "CoSi₂", "structure": "fluorite", "space_group": "Fm-3m (225)", "r²SCAN lattice constants, Å": [5.316, 5.316, 5.316], "r²SCAN bulk modulus, GPa": 197, "supercell": "192 sites, at least 15.04 Å from their images", "formation energy, eV per atom": {"r²SCAN": -0.41, "PBEsol": -0.58, "RPBE": -0.41, "optB86b-vdW": -0.45}, "r²SCAN mean Bader charges, e": {"Co": -1.16, "Si": 0.58}, "r²SCAN chemical potentials, in eV from the pure elements'": {"Co-rich": {"Co": 0.0, "Si": -0.62}, "Si-rich": {"Co": -1.23, "Si": 0.0}}}, "values": {"migration barrier, eV": {"r²SCAN": 3.07, "PBEsol": 2.99, "RPBE": 2.66, "optB86b-vdW": 2.79}, "solution energy, eV": {"r²SCAN": 0.54, "PBEsol": 0.47, "RPBE": 0.71, "optB86b-vdW": 0.73}, "highest saddle over the guest's own element, eV": {"r²SCAN": 3.61, "PBEsol": 3.47, "RPBE": 3.37, "optB86b-vdW": 3.52}, "directions": "That barrier is for travel in all three dimensions.", "with the guest never resting on a host atom's site": {"lowest such form over the lowest of all, eV": {"r²SCAN": 0.38, "PBEsol": 0.31, "RPBE": 0.22, "optB86b-vdW": 0.23}, "migration barrier from that form, eV": {"r²SCAN": 4.16, "PBEsol": 4.02, "RPBE": 3.79, "optB86b-vdW": 3.93}}, "agreement": "r²SCAN, PBEsol, RPBE and optB86b-vdW put the migration barrier from 2.66 to 3.07 eV, a spread of 13% of r²SCAN's value."}, "rates": {"about": "Each is log₁₀ of a rate in s⁻¹, as ν exp(−E/kT) with that functional's energy. ν is 5.7 THz, the frequency in a sine-shaped well of the limiting hop's r²SCAN height, length and mass. That leaves out the entropy and the number of equivalent hops, which can add two or more decades, and an error of 0.1 eV is 0.75 decades at 400 °C.", "one interstitial's passages over the highest saddle": {"100 °C": {"r²SCAN": -28.7, "PBEsol": -27.7, "RPBE": -23.2, "optB86b-vdW": -24.9}, "400 °C": {"r²SCAN": -10.2, "PBEsol": -9.7, "RPBE": -7.2, "optB86b-vdW": -8.1}, "800 °C": {"r²SCAN": -1.7, "PBEsol": -1.3, "RPBE": 0.3, "optB86b-vdW": -0.3}}}, "the lowest form, in r²SCAN": {"form": "The guest is on a site of Co, 0.08 Å from its centre. An atom of Co (4.7 Å from the guest) lies off the sites, 2.39 Å from an atom of Si.", "guest's nearest atoms' distances, Å": {"Si": [2.3, 2.34, 2.36, 2.36, 2.36, 2.39, 2.39, 2.39]}, "guest's Bader charge, e": -0.89, "guest's Bader volume, Å³": 13.5, "guest's moment, μB": 0.0, "relaxation volume, Å³": 5.9, "atoms around the guest (x y z from it, Å)": "Si 1.33 1.33 1.33; Si -1.35 -1.35 -1.35; Si -1.33 -1.33 1.42; Si -1.33 1.42 -1.33; Si 1.42 -1.33 -1.33; Si 1.41 1.41 -1.32; Si -1.32 1.41 1.41; Si 1.41 -1.32 1.41"}, "the highest saddle, in r²SCAN": {"on a hop in which": "an atom of Co moves 2.56 Å", "that atom's nearest atoms' distances, Å": {"Si": [2.19, 2.19, 2.2, 2.21], "Cu": [2.7], "Co": [2.81]}, "guest's nearest atoms' distances, Å": {"Si": [2.34, 2.34, 2.39, 2.39, 2.57, 2.57, 2.58, 2.58], "Co": [2.56, 2.6, 2.7, 2.7, 2.7, 2.82]}, "guest's Bader charge, e": 0.05, "guest's Bader volume, Å³": 10.1, "guest's moment, μB": 0.0, "relaxation volume, Å³": 13.5, "atoms around the guest (x y z from it, Å)": "Si 1.06 -1.51 -1.43; Si 1.06 1.51 -1.44; Si 0.91 1.65 1.47; Si 0.91 -1.65 1.47; Co -0.21 0.00 -2.55; Si -1.65 -1.40 1.38; Si -1.64 1.40 1.38; Si -1.66 -1.42 -1.39; Si -1.66 1.41 -1.39; Co -0.14 0.00 2.59; Co -0.28 2.68 -0.03; Co -0.28 -2.69 -0.03; Co 2.36 -0.01 1.31; Co -2.82 0.00 0.01"}, "path": {"about": "Energies here are r²SCAN's with the quicker settings, over form A, which is the lowest with the final ones. These hops can be repeated without end, and each round advances the guest by 3.26 Å along [2 -1 -1] on average.", "forms": {"A": {"energy, eV": 0.0, "form": "The guest is on a site of Co, 0.08 Å from its centre. An atom of Co (4.7 Å from the guest) lies off the sites, 2.39 Å from an atom of Si."}, "B": {"energy, eV": 0.07, "form": "The guest is on a site of Co, 0.03 Å from its centre. An atom of Co (2.5 Å from the guest) lies off the sites, 2.39 Å from an atom of Si."}, "C": {"energy, eV": 1.81, "form": "The guest lies off the sites, 2.28 Å from the nearest. Empty or shared site: Co (2.6 Å from the guest). An atom of Co (3.7 Å from the guest) lies off the sites, 2.32 Å from an atom of Si."}, "D": {"energy, eV": 0.38, "form": "The guest lies off the sites, 2.3 Å from the nearest."}}, "hops": [{"from": "B", "to": "C", "in which": "the guest moves 2.63 Å", "top, eV": 2.19}, {"from": "C", "to": "D", "in which": "an atom of Co moves 2.56 Å", "top, eV": 3.02}, {"from": "D", "to": "C", "in which": "an atom of Co moves 2.56 Å", "top, eV": 3.02}, {"from": "C", "to": "B", "in which": "the guest moves 2.63 Å", "top, eV": 2.19}]}, "run_times": ["r²SCAN relaxation of the perfect supercell, in our DFT code (192 atoms): 121 s on 16 vCPUs (AMD EPYC).", "r²SCAN single points at the full cutoff, on the fine mesh with a search for lower electronic states, and on the coarse mesh, in our DFT code, 7 runs (192 to 193 atoms): 898 to 2,548 s each on 32 vCPUs (AMD EPYC, Intel Xeon).", "single points in PBEsol, RPBE, optB86b-vdW, in our DFT code (192 atoms): 211 s on 8 vCPUs (AMD EPYC).", "relaxations of a reference crystal or molecule in each functional, in our DFT code, 8 runs (1 to 8 atoms): 6 to 29 s each on 8 vCPUs (AMD EPYC).", "a search for forms and paths with the learned potential PET-OMat-S 1.0, which only proposes structures, 2 runs (193 atoms): 2,512 to 2,694 s each on 8 vCPUs (AMD EPYC, Intel Xeon).", "a stretch of the search for the lowest path, which is many r²SCAN relaxations and elastic bands, in our DFT code, 3 runs (193 atoms): 344 to 3,241 s each on 16 vCPUs (AMD EPYC).", "r²SCAN single points at the full cutoff, on the fine mesh with a search for lower electronic states, and on the coarse mesh, in our DFT code (193 atoms): 69 s on one H100.", "single points in PBEsol, RPBE, optB86b-vdW, in our DFT code (193 atoms): 155 s on one H100."]}